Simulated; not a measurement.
{"series": "Wet etching by HF₂⁻, with 3 further water molecules: Ge–OGeH₃, with OH or Cl on the centre", "what_changes": "the number of Cl groups on the centre", "about": "These values are gathered from the members' own records, and the series may have further members that aren't given here. A pair of members is compared in the methods that have both. The methods disagree on it if two put it in opposite orders, each by more than any stated margin, and it's otherwise too close to tell if one is within that margin. Signs are counted likewise. A percentage is null where the mean size is within the margin. Agreement between methods doesn't show that they're right.", "quantities": [{"quantity": "the free-energy barrier at 25 °C, in kJ/mol, as the largest rise from the separate reactants, their complex or an intermediate", "methods_and_checks": ["Each cluster is a free molecule, whose name gives the bond that breaks after a dash, or as atoms 1 and 2 of its SMILES, and one step's rate isn't a film's etch rate. The functionals' values are def2-TZVPD single points by PySCF 2.15.1, in SMD water unless another continuum is named, on B3LYP-D4's structures, which a learned potential proposed, and with B3LYP-D4's vibrations. Any CCSD(T) is Psi4 1.11's DLPNO, with MP2's correction to the basis limit and ωB97M-V's solvation. The separate reactants are the cluster alone, and the etchant with its waters, each at 1 mol/L but for water, which is pure. Every method's barrier is along the path whose top is the lowest found by ωB97M-V, though it may start from a minimum beside that path, and every method's highest free energy is on that same path, which needn't be the lowest by the other methods. These calculations missed their check against measurements. ωB97M-V's barriers are 13 kJ/mol (17%) off on average for molecules in water, and order 49 of 53 clearly different pairs rightly, but its differences are about as far off as the measured ones are large. Against films' etch rates it's 27 kJ/mol (30%) off for Si, Ge and their compounds, and 44 (54%) too low for metals' oxides. It orders only 24 of 35 clear pairs of films rightly, and wrongly makes nitride faster than silica in dilute HF, and Ge slower than Si in H₂O₂."], "members": [{"member": "Ge(OH)₃–OGeH₃", "note": "Associative.", "ωB97M-V": 46.2, "PBE0-D3(BJ)": 48.2, "r²SCAN-D4": 36.8, "LC-ωPBE-D3(BJ)": 56.0, "ωB97M-V in C-PCM": 38.9}, {"member": "GeCl(OH)₂–OGeH₃", "note": "Associative.", "ωB97M-V": 36.2, "PBE0-D3(BJ)": 37.9, "r²SCAN-D4": 34.5, "LC-ωPBE-D3(BJ)": 43.6, "ωB97M-V in C-PCM": 43.6}, {"member": "GeCl₂(OH)–OGeH₃", "note": "Associative.", "ωB97M-V": 42.7, "PBE0-D3(BJ)": 46.8, "r²SCAN-D4": 37.1, "LC-ωPBE-D3(BJ)": 51.0, "ωB97M-V in C-PCM": 33.9}, {"member": "GeCl₃–OGeH₃", "note": "Associative. Its record lists a doubt.", "ωB97M-V": 48.9, "PBE0-D3(BJ)": 50.0, "r²SCAN-D4": 46.9, "LC-ωPBE-D3(BJ)": 50.3, "ωB97M-V in C-PCM": 54.2}], "agreement": {"margin": 4.0, "all methods": {"on_each_member's_sign": {"agree": 4, "disagree": 0}, "on_each_pair's_order": {"agree": 1, "disagree": 3, "too_close_to_tell": 2}}, "PBE0-D3(BJ) against ωB97M-V": {"on_each_member's_sign": {"agree": 4, "disagree": 0}, "on_each_pair's_order": {"agree": 3, "disagree": 0, "too_close_to_tell": 3}, "mean_difference": 2.22, "mean_absolute_difference_as_percent_of_the_mean_size": 5.1, "mean_absolute_difference_in_changes_between_members_as_percent_of_their_mean_size": 22.4}, "r²SCAN-D4 against ωB97M-V": {"on_each_member's_sign": {"agree": 4, "disagree": 0}, "on_each_pair's_order": {"agree": 2, "disagree": 0, "too_close_to_tell": 4}, "mean_difference": -4.68, "mean_absolute_difference_as_percent_of_the_mean_size": 10.7, "mean_absolute_difference_in_changes_between_members_as_percent_of_their_mean_size": 64.2}, "LC-ωPBE-D3(BJ) against ωB97M-V": {"on_each_member's_sign": {"agree": 4, "disagree": 0}, "on_each_pair's_order": {"agree": 3, "disagree": 0, "too_close_to_tell": 3}, "mean_difference": 6.72, "mean_absolute_difference_as_percent_of_the_mean_size": 15.5, "mean_absolute_difference_in_changes_between_members_as_percent_of_their_mean_size": 62.7}, "ωB97M-V in C-PCM against ωB97M-V": {"on_each_member's_sign": {"agree": 4, "disagree": 0}, "on_each_pair's_order": {"agree": 2, "disagree": 2, "too_close_to_tell": 2}, "mean_difference": -0.85, "mean_absolute_difference_as_percent_of_the_mean_size": 16.6, "mean_absolute_difference_in_changes_between_members_as_percent_of_their_mean_size": 147.1}}}, {"quantity": "the path's highest free energy above the separate reactants at 25 °C, in kJ/mol", "methods_and_checks": ["Each cluster is a free molecule, whose name gives the bond that breaks after a dash, or as atoms 1 and 2 of its SMILES, and one step's rate isn't a film's etch rate. The functionals' values are def2-TZVPD single points by PySCF 2.15.1, in SMD water unless another continuum is named, on B3LYP-D4's structures, which a learned potential proposed, and with B3LYP-D4's vibrations. Any CCSD(T) is Psi4 1.11's DLPNO, with MP2's correction to the basis limit and ωB97M-V's solvation. The separate reactants are the cluster alone, and the etchant with its waters, each at 1 mol/L but for water, which is pure. Every method's barrier is along the path whose top is the lowest found by ωB97M-V, though it may start from a minimum beside that path, and every method's highest free energy is on that same path, which needn't be the lowest by the other methods. These calculations missed their check against measurements. ωB97M-V's barriers are 13 kJ/mol (17%) off on average for molecules in water, and order 49 of 53 clearly different pairs rightly, but its differences are about as far off as the measured ones are large. Against films' etch rates it's 27 kJ/mol (30%) off for Si, Ge and their compounds, and 44 (54%) too low for metals' oxides. It orders only 24 of 35 clear pairs of films rightly, and wrongly makes nitride faster than silica in dilute HF, and Ge slower than Si in H₂O₂."], "members": [{"member": "Ge(OH)₃–OGeH₃", "ωB97M-V": 46.2, "PBE0-D3(BJ)": 48.2, "r²SCAN-D4": 36.8, "LC-ωPBE-D3(BJ)": 56.0, "ωB97M-V in C-PCM": 38.9}, {"member": "GeCl(OH)₂–OGeH₃", "ωB97M-V": 36.2, "PBE0-D3(BJ)": 37.9, "r²SCAN-D4": 28.6, "LC-ωPBE-D3(BJ)": 43.6, "ωB97M-V in C-PCM": 36.2}, {"member": "GeCl₂(OH)–OGeH₃", "ωB97M-V": 42.7, "PBE0-D3(BJ)": 46.8, "r²SCAN-D4": 37.1, "LC-ωPBE-D3(BJ)": 51.0, "ωB97M-V in C-PCM": 33.9}, {"member": "GeCl₃–OGeH₃", "ωB97M-V": 48.9, "PBE0-D3(BJ)": 50.0, "r²SCAN-D4": 46.9, "LC-ωPBE-D3(BJ)": 50.3, "ωB97M-V in C-PCM": 54.2}], "agreement": {"margin": 4.0, "all methods": {"on_each_member's_sign": {"agree": 4, "disagree": 0}, "on_each_pair's_order": {"agree": 1, "disagree": 1, "too_close_to_tell": 4}}, "PBE0-D3(BJ) against ωB97M-V": {"on_each_member's_sign": {"agree": 4, "disagree": 0}, "on_each_pair's_order": {"agree": 3, "disagree": 0, "too_close_to_tell": 3}, "mean_difference": 2.22, "mean_absolute_difference_as_percent_of_the_mean_size": 5.1, "mean_absolute_difference_in_changes_between_members_as_percent_of_their_mean_size": 22.4}, "r²SCAN-D4 against ωB97M-V": {"on_each_member's_sign": {"agree": 4, "disagree": 0}, "on_each_pair's_order": {"agree": 4, "disagree": 0, "too_close_to_tell": 2}, "mean_difference": -6.15, "mean_absolute_difference_as_percent_of_the_mean_size": 14.1, "mean_absolute_difference_in_changes_between_members_as_percent_of_their_mean_size": 58.2}, "LC-ωPBE-D3(BJ) against ωB97M-V": {"on_each_member's_sign": {"agree": 4, "disagree": 0}, "on_each_pair's_order": {"agree": 3, "disagree": 0, "too_close_to_tell": 3}, "mean_difference": 6.72, "mean_absolute_difference_as_percent_of_the_mean_size": 15.5, "mean_absolute_difference_in_changes_between_members_as_percent_of_their_mean_size": 62.7}, "ωB97M-V in C-PCM against ωB97M-V": {"on_each_member's_sign": {"agree": 4, "disagree": 0}, "on_each_pair's_order": {"agree": 2, "disagree": 0, "too_close_to_tell": 4}, "mean_difference": -2.7, "mean_absolute_difference_as_percent_of_the_mean_size": 12.3, "mean_absolute_difference_in_changes_between_members_as_percent_of_their_mean_size": 119.2}}}]}